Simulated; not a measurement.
{"formula": "Pb4CmF11", "space_group": "R3m", "property": "effective masses", "method": {"name": "r²SCAN without spin–orbit coupling or phonons, as the bare bands' conductivity masses, averaged over each edge's carriers at 300 K", "program": "The DFT code and BoltzTraP2 26.3.1"}, "notes": ["A carrier's mass is the harmonic mean over directions.", "The distance to the next band is the least at one k-point, among the states within 0.1 eV of the edge.", "A density-of-states mass is that of one band with both spins which would hold as many carriers.", "The moments are held in their order, which a real crystal may have lost at 300 K. Another order, even of nearly the same energy, can halve or double a heavy mass.", "Values are capped at 50 mₑ. A heavier mass is only rough, and the interpolation's noise can make it far too light.", "In reality an actinide's 5f bands are much changed by spin–orbit coupling and by correlation, which are left out, so the figures for any edge that is made of them are only a rough guide.", "Coordinates of k are in the reciprocal axes of the conventional cell.", "The remaining notes are on the crystal's structure and ground state.", "Nearly all the compounds of Cm from which the hull is built are copies of like elements' compounds, so a missing competing phase is likelier than usual.", "Without spin–orbit coupling, the gap in r²SCAN of a halide of Tl or Pb is typically about 10% too narrow.", "With spin–orbit coupling a gap in r²SCAN is usually too narrow, so it needn't be nearer the real one than the gap without.", "r²SCAN can choose the wrong magnetic order, or give one to a crystal that really has none."], "caution": "Some of these results are doubtful; see the notes after them.", "values": {"electron_mass_mₑ": 20, "electron_masses_by_direction_mₑ": {"in the ab plane": 14, "along c": "over 50"}, "electron_density_of_states_mass_mₑ": 13, "effective_density_of_conduction_states_at_300_K_per_cm3": 1.2e+21, "conduction_bottom_at": "zone-boundary point k = (0, 0.5, 1)", "distance_to_the_next_conduction_band_of_its_spin_eV": 0.0, "distance_to_the_conduction_bottom_of_the_other_spin_eV": 0.04, "hole_mass_mₑ": 17, "hole_masses_by_direction_mₑ": {"in the ab plane": 11, "along c": "over 50"}, "hole_density_of_states_mass_mₑ": 7.5, "effective_density_of_valence_states_at_300_K_per_cm3": 5.2e+20, "valence_top_at": "near k = (0.33, 0.33, 0)", "distance_to_the_next_valence_band_of_its_spin_eV": 0.08, "distance_to_the_valence_top_of_the_other_spin_eV": 0.21}, "structure": {"cell": {"a": 4.12, "c": 51.777}, "sites": [["Pb", "3a", 0, 0, 0], ["Pb", "3a", 0, 0, 0.1981], ["Pb", "3a", 0, 0, 0.4002], ["Pb", "3a", 0, 0, 0.5994], ["Cm", "3a", 0, 0, 0.7964], ["F", "3a", 0, 0, 0.0484], ["F", "3a", 0, 0, 0.1058], ["F", "3a", 0, 0, 0.1523], ["F", "3a", 0, 0, 0.2494], ["F", "3a", 0, 0, 0.3516], ["F", "3a", 0, 0, 0.4621], ["F", "3a", 0, 0, 0.5479], ["F", "3a", 0, 0, 0.6494], ["F", "3a", 0, 0, 0.7499], ["F", "3a", 0, 0, 0.844], ["F", "3a", 0, 0, 0.9499]], "relaxed_in": "r²SCAN", "starting_structure": "a guess, made by putting other elements into another crystal's structure, with its cell estimated from like compounds, by learned potentials and a fit to DFT's volumes"}, "ground_state": {"method": "r²SCAN", "program": "dft", "energy_above_hull_meV_per_atom": 33, "magnetic_order": "ferromagnetic", "kind_of_order_is_decided_in_this_method": false}, "notes_on_the_results": {"notes": ["Electrons, whose edge lies at the zone-boundary point k = (0, 0.5, 1): 14.3 mₑ in the ab plane and 92 along c, with a harmonic mean of 19.9. Their density-of-states mass, that of one band with both spins which would hold as many carriers as all their valleys do, is 12.8 mₑ. At the edge's own wavevector, the next band of its spin lies 0.05 eV higher. Among the states within 0.1 eV of the edge, that vertical distance falls to zero. The other spin's edge lies about 0.04 eV higher.", "The valence band comes within 0.02 eV of its top at a point near k = (0.33, 0.33, 0.5) too.", "Holes, whose edge lies at a point near k = (0.33, 0.33, 0): 11.2 mₑ in the ab plane and 1600 along c, with a harmonic mean of 16.7. Their band comes within 0.02 eV of that edge at a point near k = (0.33, 0.33, 0.5). Their density-of-states mass, that of one band with both spins which would hold as many carriers as all their valleys do, is 7.53 mₑ. At the edge's own wavevector, the next band of its spin lies 0.13 eV lower. Among the states within 0.1 eV of the edge, that vertical distance falls to about 0.08 eV. The other spin's edge lies about 0.21 eV lower.", "HSE06 puts the conduction bottom at zone-boundary point k = (0.5, 0, 0.5), so the electrons' masses may differ from these.", "HSE06 puts the valence top near k = (0.34, 0.31, 0.5), so the holes' masses may differ from these.", "The remaining notes are on the crystal's structure and ground state.", "The crystal's relaxation began in space group Cm with 16 atoms in the primitive cell, and ended within 0.03 Å of the higher symmetry of space group R3m.", "The magnetic order is undecided, since the lowest states are too close to rank with confidence."], "on_the_method": {"known_error": "We have no test on magnets or on bands as narrow as its electrons' and holes', whose masses depend strongly on the functional, and whose real carriers often hop as small polarons."}}, "run_times": {"this_property": ["r²SCAN single point with band energies, 6 runs (16 atoms, 162 k-points, spin-polarised): from 76 s (bands at 2 k-points) to 4.7 min (bands at 263 k-points) on 16 vCPUs, summing to 17 min.", "BoltzTraP2, band interpolation and Boltzmann transport (16 atoms, 23 bands, 585 irreducible k-points): 15 s on 4 vCPUs (AMD EPYC).", "Together these used 4.6 vCPU-hours."]}}